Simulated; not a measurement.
{"formula": "FrNdZnSe3", "space_group": "Cmcm", "property": "effective masses", "method": {"name": "r²SCAN+rVV10 without spin–orbit coupling or phonons, as the bare bands' conductivity masses, averaged over each edge's carriers at 300 K", "program": "Our DFT code and BoltzTraP2 26.3.1", "known_error": "We have no test with 4f electrons in the core, and in our tests against HSE06 with spin–orbit coupling, r²SCAN's mean masses were 8% off for the electrons of 12 semiconductors and 13% off for the holes of nine, which were mostly too light."}, "notes": ["A carrier's mass is the harmonic mean over directions.", "The distance to the next band is the least at one k-point, among the states within 0.1 eV of the edge.", "Spin–orbit coupling on its heavy atoms can change the masses markedly.", "Real 4f levels, which are left out, can lie within the gap, and then take the place of a band edge.", "The remaining notes are on the crystal's structure and ground state.", "Nearly all the compounds of Fr from which the hull is built are copies of like elements' compounds, so a missing competing phase is likelier than usual.", "Nd is calculated as trivalent, with its 4f electrons held in the core, so their moment and levels are left out. Its PAW file is pslibrary's, regenerated with an added f projector that was set by agreement with VASP.", "The gap in r²SCAN+rVV10 is usually too narrow, but the 4f levels that are left out, above all Pr's and Tb's, can really lie inside a wide gap, and make the real one narrower still.", "With spin–orbit coupling a gap in r²SCAN+rVV10 is usually too narrow, so it needn't be nearer the real one than the gap without.", "The ground state's values with spin–orbit coupling are our DFT code's without it, plus the changes that VASP finds in r²SCAN, since our DFT code can't add it with our PAW files that hold 4f electrons in the core."], "caution": "The crystal's structure or ground state is in some doubt; see the notes after the results.", "values": {"electron_mass_mₑ": 0.45, "electron_masses_by_direction_mₑ": {"along a": 0.29, "along c": 0.48, "along b": 0.93}, "electron_density_of_states_mass_mₑ": 0.46, "effective_density_of_conduction_states_at_300_K_per_cm3": 7.9e+18, "conduction_bottom_at": "Γ", "distance_to_the_next_conduction_band_eV": 0.38, "hole_mass_mₑ": 0.77, "hole_masses_by_direction_mₑ": {"along a": 0.29, "along c": 3.8, "along b": 4.5}, "hole_density_of_states_mass_mₑ": 1.4, "effective_density_of_valence_states_at_300_K_per_cm3": 4.2e+19, "valence_top_at": "Γ", "distance_to_the_next_valence_band_eV": 0.0}, "structure": {"cell": {"a": 4.237, "b": 16.081, "c": 11.236}, "sites": [["Fr", "4c", 0, 0.2605, 0.25], ["Nd", "4a", 0, 0, 0], ["Zn", "4c", 0, 0.5412, 0.25], ["Se", "4c", 0, 0.9479, 0.25], ["Se", "8f", 0, 0.3802, 0.5649]], "relaxed_in": "r²SCAN+rVV10", "starting_structure": "a guess, made by putting other elements into another crystal's structure, with its cell estimated from like compounds, by learned potentials and a fit to DFT's volumes"}, "ground_state": {"method": "r²SCAN+rVV10", "program": "our DFT code", "energy_above_hull_meV_per_atom": 0, "magnetic_order_without_4f_moments": "none"}, "notes_on_the_results": {"notes": ["The remaining notes are on the crystal's structure and ground state.", "The ground state's band edges weren't searched for again with spin–orbit coupling, so its gap with that may be too wide."]}, "run_times": {"this_property": ["Our DFT code, r²SCAN+rVV10 single point with band energies, 6 runs (12 atoms, 24 k-points): from 17 s (bands at 34 k-points) to 53 s (bands at 252 k-points) on 16 vCPUs, summing to 3.1 min.", "BoltzTraP2, band interpolation and Boltzmann transport (12 atoms, 6 bands, 679 irreducible k-points): 13 s on 4 vCPUs (Intel Xeon).", "Together these used 51 vCPU-minutes."]}}